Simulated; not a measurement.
{"step": "AlH2(Me-amd)* → AlH(Me-amd)* + H*", "abbreviations": {"Me-amd": "N,N'-dimethylacetamidinate, C4H9N2"}, "face": "IrAl(110)", "method": "r²SCAN+rVV10 single points in two plane-wave PAW programs, our DFT code and VASP 6.6.1 (at 600 eV, mostly on its GW or hard potentials, with real-space projectors and from a rough start in RPBE), on a saddle and the minima on its two sides, as rev-vdW-DF2 made them from a learned potential's path. They share the slab of 64 atoms, the k-mesh and the smearing. Both values are without spin, so that they can be compared. rev-vdW-DF2 found no moment at the saddle, though r²SCAN may have a lower, magnetic state. The minima needn't be the lowest states of the reactants and products, and a star marks what is adsorbed. This tests the programs, and says nothing of the functional's own error.", "bonded": {"before": "Al to 2 Al and 2 Ir; H to 1 Ir (×2)", "top": "Al to 2 Al and 2 Ir; H to 1 Ir (×2)", "after": "Al to 2 Al and 2 Ir; H to 2 Ir; H to 1 Ir"}, "top_above_the_minimum_before_it_eV": {"our DFT code": 0.173, "VASP": 0.173, "difference": "0.000 eV, 0.0% of their mean size"}, "top_above_the_minimum_after_it_eV": {"our DFT code": 0.019, "VASP": 0.018, "difference": "0.001 eV, of values near zero"}, "run_times": ["r²SCAN+rVV10 single point on a slab in our DFT code, with a search for lower electronic states, 3 runs (82 atoms): 100 to 274 s each on 16 vCPUs (AMD EPYC, Intel Xeon)."]}